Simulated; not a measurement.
{"material": "R-3m B₆P(01-12) on Imma MgB₇(001)", "family": "junctions of semiconductors and insulators", "design": {"substrate": "MgB7", "film": "B6P", "fit": 1}, "method": "One abrupt interface between two stoichiometric slabs in vacuum, at 0 K, with the film strained to the substrate. Indices are on the axes of each space group's standard setting. Each crystal was relaxed beforehand in r²SCAN+rVV10 in VASP. The learned potential PET-MAD ranked its faces and endings, and with D3 chose the arrangement, and but for magnetic metals and some other magnets set the film's thinning and inner displacements and each slab's far face, which DFT holds as they are. r²SCAN+rVV10 in our DFT code (PAW, 480 eV, dipole correction) relaxed up to 6 Å on each side of the interface, and the same atoms of each slab alone, for up to three pairs of endings. The values are those of the pair with the highest work of separation less the cost of its two cuts, which is the potential's less what the bare slabs gain in DFT. Band edges are those of the unstrained bulk crystals in HSE06, plus any spin–orbit shift from r²SCAN in VASP, lined up by the atoms' potentials in each slab's middle, and followed to the interface along any field there.", "check_against_measurements": {"summary": "The valence offsets were compared with published measurements on 103 pairs, whatever face was measured, and the conduction offsets on 40, many of them derived from measured gaps. They were 0.91 and 0.93 eV off (root mean square). Half of the valence offsets were within 0.38 eV, but 19 missed by over 1 eV, and the worst by 3.9 eV. Sorted afterwards, those with a face that is said to be made neutral by a partly filled plane, or with a warning of a field, did no better than predicting no change, and those with a gap of over 6 eV were about 1.2 eV off. The work and the dipole are unchecked. About a fifth of the library was added after this comparison: most of its magnets, ordered alloys and semimetals, every crystal of over 24 atoms, and those with Pr, Nd or a noble gas.", "properties": {"valence offset": {"bar": "missed, with a mean error in a change of 0.92 eV, against a bar of 0.35 and 1.76 for predicting no change", "least_change_taken_as_resolved": "0.95 eV"}, "conduction offset": {"bar": "missed, with a mean error in a change of 0.70 eV, against a bar of 0.35 and 1.42 for predicting no change", "least_change_taken_as_resolved": "0.95 eV"}}}, "known_limit": "Our DFT code often warns that a k-mesh, which is shifted off Γ, lacks the crystal's symmetry. For 107 bulk crystals with that warning, the HSE06 gaps were within 0.1 eV of VASP's. Its effect on the slabs is untested.", "warnings": ["Only those faces of MgB₇ that have small cells were tried, so it may have one of lower energy.", "Nothing tests how far the two crystals would react in time, or whether this interface could be grown. Other faces, endings or oxygen contents can give very different values."], "caution": "Some of these results are doubtful; see the notes after them.", "substrate": {"formula": "MgB7", "space_group": "Imma", "lattice_lengths_A": [5.954, 10.416, 8.092], "face": "(001)", "cells_in_the_ending": 1, "outer_planes_before_relaxing": "Mg, B₆ at 0.7 Å, MgB₂ at 1.0 Å, B₆ at 1.7 Å (the cut goes through a plane of Mg₂, and leaves it partly filled, with Mg)", "on_the_relaxed_bare_face": "each element's outermost atom lies at a depth of 0.0 Å for Mg and 0.8 Å for B", "hse06_gap_eV": 2.15, "r2scan_rvv10_gap_without_spin_orbit_coupling_eV": 1.67, "spin_orbit_coupling_included": false, "bare_ionisation_energy_eV": 5.5, "bare_electron_affinity_eV": 3.35}, "film": {"formula": "B6P", "space_group": "R-3m", "lattice_lengths_A": [5.972, 5.972, 11.814], "face": "(01-12)", "cells_in_the_ending": 1, "outer_planes_before_relaxing": "B₃, P at 0.7 Å, B₃ at 1.1 Å, B₃ at 1.7 Å", "on_the_relaxed_bare_face": "each element's outermost atom lies at a depth of 0.0 Å for B and 0.4 Å for P", "note": "The lattice lengths are the unstrained crystal's, and the bare levels the strained film's.", "hse06_gap_eV": 3.2, "r2scan_rvv10_gap_without_spin_orbit_coupling_eV": 2.64, "spin_orbit_coupling_included": false, "bare_ionisation_energy_eV": 6.55, "bare_electron_affinity_eV": 3.35}, "fit": "2 cells of B₆P(01-12) on 1 of MgB₇(001), with [2-1-10] along [100], in 62.0 Å² and 268 atoms; the film is strained by −0.3% and −0.5% in the plane and +0.2% along its normal", "values": {"valence_offset_eV": -1.04, "conduction_offset_eV": 0.01, "work_of_separation_J_per_m2": 3.92, "shortest_distance_across_A": 1.71, "interface_dipole_eV": 0.01, "alignment": "between types I and II, as the two conduction edges are nearly level"}, "standard_errors": {}, "definitions": {"valence_offset_eV": "The film's valence edge less the substrate's.", "conduction_offset_eV": "The film's conduction edge less the substrate's.", "work_of_separation_J_per_m2": "The energy to part the interface into two relaxed slabs, with the film still strained.", "shortest_distance_across_A": "The shortest distance between an atom of the substrate and one of the film.", "interface_dipole_eV": "How far joining raises the film's levels against the substrate's, from where a common vacuum level puts them."}, "search": ["the learned potential PET-MAD, with D3's dispersion, relaxed 32 placings, and has a work of separation of 4.48 J/m² for this one", "MgB₇ ends, before relaxing and in one cell of its face, in Mg, B₆ at 0.7 Å, MgB₂ at 1.0 Å, B₆ at 1.7 Å (the cut goes through a plane of Mg₂, and leaves it partly filled, with Mg)", "B₆P ends, before relaxing and in one cell of its face, in B₃, P at 0.7 Å, B₃ at 1.1 Å, B₃ at 1.7 Å"], "other_endings": [], "bonding": "shortest distance across 1.71 Å (B–B, the film's atom first); contacts within 1.17 times their covalent radii and 0.7 Å of both atoms' shortest: B–B 9.7 per nm² at 1.71–1.93 Å, P–B 3.2 per nm² at 2.03–2.07 Å, B–Mg 6.4 per nm² at 2.16–2.56 Å, P–Mg 1.6 per nm² at 2.58 Å", "structure": {"cell_A": [[5.954, 0.0, 0.0], [0.0, 10.416, 0.0], [0.0, 0.0, 50.4]], "symbols": "Mg B B B B B B Mg B B B B B B B B B B B B B B B B Mg B B B B B B Mg Mg B B B B B B Mg B B B B B B B B B B B B B B B B Mg B B B B B B Mg Mg B B B B B B Mg B B B B B B B B B B B B B B B B Mg B B B B B B Mg Mg B B B B B B Mg B B B B B B B B B B B B B B B B Mg B B B B B B Mg B B B P B B B B B B P B B B B B B P B B B B B B P B B B B B B P B B B B B B P B B B B B B P B B B B B B P B B B B B B P B B B B B B P B B B B B B P B B B B B B P B B B B B B P B B B B B B P B B B B B B P B B B B B B P B B B B B B P B B B B B B P B B B B B B P B B B B B B P B B B", "substrate_atoms": 128, "positions_from_the_learned_potential_A": [[4.22, 2.6, 7.7], [2.98, 0.79, 8.3], [2.97, 4.41, 8.3], [2.13, 9.78, 8.47], [3.81, 5.86, 8.47], [3.81, 9.76, 8.47], [2.13, 5.84, 8.47], [0.07, 7.79, 8.56], [0.02, 3.44, 8.93], [0.02, 1.77, 8.93], [4.51, 0.82, 9.23], [1.46, 4.35, 9.21], [1.46, 0.85, 9.21], [4.5, 4.39, 9.23], [2.97, 8.66, 9.54], [2.97, 6.96, 9.54], [2.97, 1.75, 9.83], [2.97, 3.46, 9.83], [1.46, 9.61, 10.05], [4.49, 6.02, 10.05], [4.49, 9.6, 10.05], [1.46, 6.01, 10.05], [5.95, 6.73, 10.62], [5.95, 8.89, 10.62], [0.05, 2.6, 11.07], [3.9, 0.68, 10.96], [2.05, 4.53, 10.96], [2.05, 0.68, 10.95], [3.9, 4.53, 10.96], [2.98, 9.58, 11.1], [2.98, 6.04, 11.1], [1.5, 7.81, 11.7], [4.46, 7.81, 11.71], [0.0, 6.07, 12.29], [5.95, 9.55, 12.29], [5.01, 4.54, 12.39], [0.94, 0.66, 12.39], [0.94, 4.55, 12.39], [5.01, 0.66, 12.39], [2.98, 2.6, 12.62], [2.98, 8.94, 12.78], [2.98, 6.68, 12.78], [1.47, 6.02, 13.35], [4.48, 9.6, 13.35], [4.48, 6.02, 13.35], [1.47, 9.6, 13.35], [0.0, 3.48, 13.51], [5.95, 1.73, 13.51], [0.0, 6.94, 13.91], [0.0, 8.68, 13.91], [4.48, 4.39, 14.07], [1.47, 0.81, 14.07], [1.47, 4.39, 14.07], [4.48, 0.81, 14.07], [2.98, 1.48, 14.65], [2.98, 3.73, 14.65], [2.98, 7.81, 14.81], [0.93, 5.87, 15.03], [5.03, 9.75, 15.03], [5.03, 5.87, 15.03], [0.93, 9.75, 15.03], [0.0, 4.35, 15.14], [5.95, 0.86, 15.14], [4.47, 2.6, 15.74], [1.49, 2.6, 15.74], [2.98, 0.86, 16.33], [2.98, 4.35, 16.33], [2.05, 9.75, 16.44], [3.9, 5.87, 16.44], [3.9, 9.75, 16.44], [2.05, 5.87, 16.44], [5.95, 7.81, 16.66], [0.0, 3.73, 16.82], [0.0, 1.48, 16.82], [4.45, 0.81, 17.4], [1.51, 4.39, 17.4], [1.51, 0.81, 17.4], [4.45, 4.39, 17.4], [2.98, 8.68, 17.56], [2.98, 6.94, 17.56], [2.98, 1.73, 17.96], [2.98, 3.48, 17.96], [1.51, 9.6, 18.12], [4.45, 6.02, 18.12], [4.45, 9.6, 18.12], [1.51, 6.02, 18.12], [0.0, 6.68, 18.69], [5.95, 8.94, 18.69], [0.06, 2.6, 18.88], [3.88, 0.68, 19.07], [2.06, 4.53, 19.06], [2.03, 0.68, 19.09], [3.91, 4.53, 19.11], [2.96, 9.56, 19.18], [3.0, 6.07, 19.18], [1.5, 7.81, 19.76], [4.48, 7.83, 19.79], [0.04, 6.05, 20.36], [5.9, 9.58, 20.36], [5.06, 4.55, 20.57], [0.87, 0.68, 20.49], [0.97, 4.51, 20.46], [4.96, 0.69, 20.47], [3.09, 2.65, 20.87], [2.93, 8.91, 20.87], [3.05, 6.72, 20.86], [1.57, 5.99, 21.3], [4.41, 9.6, 21.4], [4.56, 6.04, 21.53], [1.39, 9.61, 21.45], [0.07, 3.49, 21.68], [5.88, 1.74, 21.63], [0.13, 6.96, 21.89], [5.89, 8.68, 21.93], [4.61, 4.41, 22.35], [1.35, 0.78, 22.2], [1.63, 4.38, 22.08], [4.34, 0.78, 22.15], [2.91, 1.44, 22.8], [3.14, 3.65, 22.88], [2.67, 7.84, 22.93], [1.18, 5.9, 22.95], [4.83, 9.69, 23.1], [5.38, 5.98, 23.12], [0.71, 9.7, 23.11], [0.25, 4.43, 23.25], [5.72, 0.83, 23.15], [1.35, 2.52, 23.66], [2.36, 0.99, 42.7], [1.55, 7.59, 42.6], [3.18, 7.59, 42.59], [5.34, 10.26, 42.34], [0.89, 0.92, 41.83], [3.83, 0.92, 41.83], [2.36, 8.71, 41.5], [2.36, 10.39, 41.33], [3.8, 7.73, 41.02], [0.93, 7.73, 41.02], [5.34, 8.78, 40.69], [3.3, 1.05, 40.13], [1.43, 1.05, 40.13], [2.36, 7.74, 40.0], [5.34, 9.57, 38.97], [4.4, 0.62, 38.86], [0.33, 0.63, 38.86], [2.36, 8.59, 38.28], [3.95, 9.57, 37.93], [0.77, 9.59, 37.93], [5.35, 1.69, 37.64], [5.34, 8.61, 37.44], [0.78, 0.73, 37.16], [3.96, 0.72, 37.16], [2.37, 1.71, 36.81], [0.32, 9.67, 36.22], [4.4, 9.67, 36.22], [5.35, 0.74, 36.11], [2.35, 7.74, 35.08], [1.43, 9.23, 34.97], [3.3, 9.23, 34.97], [5.33, 1.57, 34.38], [0.98, 7.75, 34.03], [3.74, 7.77, 34.03], [2.37, 10.29, 33.75], [2.36, 1.58, 33.54], [3.75, 9.33, 33.26], [0.98, 9.31, 33.26], [5.35, 10.31, 32.91], [3.3, 7.86, 32.32], [1.43, 7.86, 32.32], [2.37, 9.34, 32.21], [5.33, 0.72, 31.19], [4.41, 2.2, 31.07], [0.32, 2.2, 31.07], [2.36, 10.17, 30.49], [3.95, 0.73, 30.13], [0.77, 0.75, 30.13], [5.35, 8.47, 29.85], [5.34, 10.18, 29.65], [0.78, 2.3, 29.36], [3.96, 2.29, 29.36], [2.37, 8.48, 29.0], [0.34, 0.82, 28.42], [4.42, 0.81, 28.45], [5.35, 7.52, 28.28], [2.43, 9.31, 27.27], [1.49, 0.37, 27.19], [3.36, 0.38, 27.22], [5.39, 8.35, 26.51], [1.07, 9.33, 26.16], [3.84, 9.36, 26.24], [2.43, 1.49, 26.02], [2.46, 8.4, 25.72], [3.87, 0.54, 25.56], [1.13, 0.51, 25.51], [5.46, 1.42, 25.1], [3.52, 9.57, 24.5], [1.68, 9.54, 24.5], [2.61, 0.68, 24.41], [2.36, 6.2, 42.7], [1.55, 2.38, 42.6], [3.18, 2.38, 42.59], [5.34, 5.05, 42.34], [0.89, 6.13, 41.83], [3.83, 6.13, 41.83], [2.36, 3.5, 41.5], [2.36, 5.18, 41.33], [3.8, 2.53, 41.02], [0.93, 2.52, 41.02], [5.34, 3.57, 40.69], [3.3, 6.26, 40.13], [1.43, 6.26, 40.13], [2.36, 2.54, 40.0], [5.34, 4.36, 38.97], [4.4, 5.83, 38.86], [0.33, 5.84, 38.86], [2.36, 3.38, 38.28], [3.95, 4.36, 37.93], [0.77, 4.38, 37.93], [5.35, 6.9, 37.64], [5.34, 3.4, 37.44], [0.78, 5.94, 37.16], [3.96, 5.92, 37.16], [2.37, 6.92, 36.81], [0.32, 4.47, 36.22], [4.4, 4.47, 36.22], [5.35, 5.95, 36.11], [2.35, 2.54, 35.08], [1.43, 4.02, 34.97], [3.3, 4.02, 34.97], [5.33, 6.78, 34.38], [0.98, 2.54, 34.03], [3.74, 2.56, 34.03], [2.37, 5.08, 33.75], [2.36, 6.79, 33.54], [3.75, 4.12, 33.26], [0.98, 4.11, 33.26], [5.35, 5.1, 32.91], [3.3, 2.65, 32.32], [1.43, 2.65, 32.32], [2.37, 4.13, 32.21], [5.33, 5.93, 31.19], [4.41, 7.41, 31.07], [0.32, 7.41, 31.07], [2.36, 4.96, 30.49], [3.95, 5.93, 30.13], [0.77, 5.95, 30.13], [5.35, 3.27, 29.85], [5.34, 4.97, 29.65], [0.78, 7.51, 29.36], [3.96, 7.5, 29.36], [2.37, 3.28, 29.03], [0.32, 6.06, 28.47], [4.4, 6.04, 28.41], [5.33, 2.29, 28.31], [2.32, 4.14, 27.35], [1.41, 5.64, 27.28], [3.26, 5.6, 27.16], [5.26, 3.16, 26.6], [0.86, 4.18, 26.43], [3.65, 4.12, 26.17], [2.29, 6.69, 25.97], [2.23, 3.2, 25.87], [3.59, 5.67, 25.42], [0.83, 5.75, 25.67], [5.2, 6.57, 25.03], [2.93, 4.2, 24.52], [1.18, 4.34, 24.77], [2.09, 5.79, 24.45]], "relaxed_positions_A": [[4.22, 2.6, 7.7], [2.98, 0.79, 8.3], [2.97, 4.41, 8.3], [2.13, 9.78, 8.47], [3.81, 5.86, 8.47], [3.81, 9.76, 8.47], [2.13, 5.84, 8.47], [0.07, 7.79, 8.56], [0.02, 3.44, 8.93], [0.02, 1.77, 8.93], [4.51, 0.82, 9.23], [1.46, 4.35, 9.21], [1.46, 0.85, 9.21], [4.5, 4.39, 9.23], [2.97, 8.66, 9.54], [2.97, 6.96, 9.54], [2.97, 1.75, 9.83], [2.97, 3.46, 9.83], [1.46, 9.61, 10.05], [4.49, 6.02, 10.05], [4.49, 9.6, 10.05], [1.46, 6.01, 10.05], [5.95, 6.73, 10.62], [5.95, 8.89, 10.62], [0.05, 2.6, 11.07], [3.9, 0.68, 10.96], [2.05, 4.53, 10.96], [2.05, 0.68, 10.95], [3.9, 4.53, 10.96], [2.98, 9.58, 11.1], [2.98, 6.04, 11.1], [1.5, 7.81, 11.7], [4.46, 7.81, 11.71], [0.0, 6.07, 12.29], [5.95, 9.55, 12.29], [5.01, 4.54, 12.39], [0.94, 0.66, 12.39], [0.94, 4.55, 12.39], [5.01, 0.66, 12.39], [2.98, 2.6, 12.62], [2.98, 8.94, 12.78], [2.98, 6.68, 12.78], [1.47, 6.02, 13.35], [4.48, 9.6, 13.35], [4.48, 6.02, 13.35], [1.47, 9.6, 13.35], [0.0, 3.48, 13.51], [5.95, 1.73, 13.51], [0.0, 6.94, 13.91], [0.0, 8.68, 13.91], [4.48, 4.39, 14.07], [1.47, 0.81, 14.07], [1.47, 4.39, 14.07], [4.48, 0.81, 14.07], [2.98, 1.48, 14.65], [2.98, 3.73, 14.65], [2.98, 7.81, 14.81], [0.93, 5.87, 15.03], [5.03, 9.75, 15.03], [5.03, 5.87, 15.03], [0.93, 9.75, 15.03], [0.0, 4.35, 15.14], [5.95, 0.86, 15.14], [4.47, 2.6, 15.74], [1.49, 2.6, 15.74], [2.98, 0.86, 16.33], [2.98, 4.35, 16.33], [2.05, 9.75, 16.44], [3.9, 5.87, 16.44], [3.9, 9.75, 16.44], [2.05, 5.87, 16.44], [5.95, 7.81, 16.66], [0.0, 3.73, 16.82], [0.0, 1.48, 16.82], [4.45, 0.81, 17.4], [1.51, 4.39, 17.4], [1.51, 0.81, 17.4], [4.45, 4.39, 17.4], [2.98, 8.68, 17.56], [2.98, 6.94, 17.56], [2.98, 1.73, 17.96], [2.98, 3.48, 17.96], [1.51, 9.6, 18.12], [4.45, 6.02, 18.12], [4.45, 9.6, 18.12], [1.51, 6.02, 18.12], [0.0, 6.68, 18.69], [5.95, 8.94, 18.69], [0.08, 2.61, 18.86], [3.88, 0.67, 19.07], [2.06, 4.53, 19.07], [2.03, 0.67, 19.09], [3.91, 4.54, 19.11], [2.95, 9.56, 19.18], [3.01, 6.07, 19.18], [1.5, 7.81, 19.76], [4.48, 7.83, 19.78], [0.05, 6.06, 20.37], [5.91, 9.57, 20.38], [5.07, 4.55, 20.57], [0.86, 0.69, 20.5], [0.97, 4.51, 20.48], [4.95, 0.68, 20.48], [3.11, 2.62, 20.84], [2.93, 8.94, 20.86], [3.05, 6.7, 20.86], [1.58, 6.0, 21.33], [4.41, 9.6, 21.42], [4.56, 6.04, 21.53], [1.39, 9.62, 21.45], [0.06, 3.49, 21.69], [5.88, 1.75, 21.63], [0.12, 6.96, 21.92], [5.9, 8.68, 21.97], [4.6, 4.4, 22.35], [1.38, 0.8, 22.19], [1.65, 4.39, 22.11], [4.34, 0.79, 22.17], [2.92, 1.46, 22.84], [3.15, 3.63, 22.89], [2.63, 7.86, 22.87], [1.18, 5.9, 22.97], [4.84, 9.7, 23.13], [5.37, 5.97, 23.13], [0.73, 9.71, 23.13], [0.24, 4.44, 23.27], [5.74, 0.83, 23.15], [1.34, 2.53, 23.65], [2.39, 1.01, 42.75], [1.58, 7.61, 42.65], [3.2, 7.61, 42.65], [5.36, 10.28, 42.4], [0.92, 0.94, 41.89], [3.86, 0.94, 41.88], [2.39, 8.73, 41.56], [2.39, 10.41, 41.39], [3.83, 7.75, 41.07], [0.95, 7.75, 41.07], [5.37, 8.8, 40.74], [3.32, 1.07, 40.18], [1.45, 1.07, 40.18], [2.39, 7.76, 40.05], [5.36, 9.59, 39.02], [4.42, 0.64, 38.91], [0.35, 0.65, 38.92], [2.38, 8.61, 38.33], [3.98, 9.59, 37.98], [0.79, 9.61, 37.98], [5.37, 1.71, 37.7], [5.36, 8.63, 37.49], [0.8, 0.75, 37.21], [3.99, 0.74, 37.21], [2.4, 1.73, 36.86], [0.35, 9.69, 36.27], [4.43, 9.69, 36.27], [5.38, 0.76, 36.16], [2.38, 7.76, 35.14], [1.45, 9.25, 35.02], [3.32, 9.25, 35.02], [5.36, 1.59, 34.44], [1.0, 7.77, 34.08], [3.77, 7.79, 34.08], [2.39, 10.31, 33.8], [2.39, 1.6, 33.6], [3.78, 9.35, 33.31], [1.01, 9.33, 33.31], [5.37, 10.33, 32.96], [3.33, 7.88, 32.37], [1.45, 7.88, 32.37], [2.4, 9.36, 32.26], [5.36, 0.74, 31.24], [4.43, 2.22, 31.12], [0.35, 2.22, 31.12], [2.38, 10.19, 30.54], [3.98, 0.75, 30.18], [0.79, 0.77, 30.18], [5.37, 8.49, 29.9], [5.36, 10.2, 29.7], [0.8, 2.32, 29.41], [3.99, 2.31, 29.41], [2.4, 8.5, 29.05], [0.36, 0.84, 28.47], [4.45, 0.83, 28.5], [5.38, 7.55, 28.33], [2.45, 9.32, 27.32], [1.51, 0.39, 27.23], [3.38, 0.39, 27.26], [5.42, 8.36, 26.55], [1.09, 9.35, 26.2], [3.86, 9.38, 26.28], [2.44, 1.49, 26.07], [2.48, 8.41, 25.76], [3.89, 0.55, 25.6], [1.14, 0.52, 25.53], [5.48, 1.43, 25.12], [3.53, 9.58, 24.54], [1.71, 9.56, 24.53], [2.64, 0.7, 24.44], [2.39, 6.22, 42.75], [1.58, 2.4, 42.65], [3.2, 2.4, 42.65], [5.36, 5.07, 42.4], [0.92, 6.15, 41.89], [3.86, 6.15, 41.88], [2.39, 3.52, 41.56], [2.39, 5.2, 41.39], [3.83, 2.55, 41.07], [0.95, 2.54, 41.07], [5.37, 3.59, 40.74], [3.32, 6.28, 40.18], [1.45, 6.28, 40.18], [2.39, 2.56, 40.05], [5.36, 4.38, 39.02], [4.42, 5.85, 38.91], [0.35, 5.86, 38.92], [2.38, 3.4, 38.33], [3.98, 4.38, 37.98], [0.79, 4.4, 37.98], [5.37, 6.92, 37.7], [5.36, 3.42, 37.49], [0.8, 5.96, 37.21], [3.99, 5.94, 37.21], [2.4, 6.94, 36.86], [0.35, 4.49, 36.27], [4.43, 4.49, 36.27], [5.38, 5.97, 36.16], [2.38, 2.56, 35.14], [1.45, 4.04, 35.02], [3.32, 4.04, 35.02], [5.36, 6.8, 34.44], [1.0, 2.56, 34.08], [3.77, 2.58, 34.08], [2.39, 5.1, 33.8], [2.39, 6.81, 33.6], [3.78, 4.14, 33.31], [1.01, 4.13, 33.31], [5.37, 5.12, 32.96], [3.33, 2.67, 32.37], [1.45, 2.67, 32.37], [2.4, 4.15, 32.26], [5.36, 5.95, 31.24], [4.43, 7.43, 31.12], [0.35, 7.43, 31.12], [2.38, 4.98, 30.54], [3.98, 5.96, 30.18], [0.79, 5.97, 30.18], [5.37, 3.29, 29.9], [5.36, 5.0, 29.7], [0.8, 7.53, 29.41], [3.99, 7.52, 29.41], [2.4, 3.3, 29.08], [0.34, 6.07, 28.52], [4.43, 6.06, 28.45], [5.35, 2.33, 28.35], [2.34, 4.15, 27.39], [1.43, 5.65, 27.32], [3.29, 5.61, 27.2], [5.28, 3.17, 26.62], [0.88, 4.2, 26.47], [3.66, 4.13, 26.2], [2.32, 6.7, 26.01], [2.25, 3.2, 25.91], [3.61, 5.68, 25.44], [0.85, 5.76, 25.7], [5.22, 6.59, 25.06], [2.95, 4.21, 24.53], [1.2, 4.35, 24.81], [2.11, 5.8, 24.49]], "largest_force_eV_per_A": 0.024}, "notes_on_the_results": {"warnings": ["Alone, the slab of MgB₇ has states deep in its gap, as a face that isn't fully reconstructed does. Its bare levels, the dipole and the work may therefore be far from a real surface's, and so may the line-up where the crystals hardly bond."]}, "run_times": ["structure search with the learned potential PET-MAD and D3 (268 atoms): 944 s on 16 vCPUs (AMD EPYC).", "r²SCAN+rVV10 potentials and edges of a bulk crystal in our DFT code, 2 runs (14 to 32 atoms): 3 to 11 s each on 16 vCPUs (AMD EPYC, Intel Xeon).", "HSE06 band edges of a bulk crystal in our DFT code, 2 runs (14 to 32 atoms): 8 to 22 s each on 16 vCPUs (AMD EPYC, Intel Xeon).", "r²SCAN+rVV10 relaxation of a slab in our DFT code, 3 runs (128 to 268 atoms): 121 to 842 s each on 16 vCPUs (Intel Xeon).", "r²SCAN+rVV10 single point of a slab in our DFT code, 3 runs (128 to 268 atoms): 36 to 111 s each on 16 vCPUs (AMD EPYC, Intel Xeon)."]}